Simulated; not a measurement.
{"material": "I4/mmm Na₂HgO₂(110) on F-43m GaAs(110)", "family": "junctions of semiconductors and insulators", "design": {"substrate": "GaAs", "film": "Na2HgO2", "fit": 1}, "method": "One abrupt interface between two stoichiometric slabs in vacuum, at 0 K, with the film strained to the substrate. Indices are on the axes of each space group's standard setting. Each crystal was relaxed beforehand in r²SCAN+rVV10 in VASP. The learned potential PET-MAD ranked its faces and endings, and with D3 chose the arrangement, and but for magnetic metals and some other magnets set the film's thinning and inner displacements and each slab's far face, which DFT holds as they are. r²SCAN+rVV10 in our DFT code (PAW, 480 eV, dipole correction) relaxed up to 6 Å on each side of the interface, and the same atoms of each slab alone, for up to three pairs of endings. The values are those of the pair with the highest work of separation less the cost of its two cuts, which is the potential's less what the bare slabs gain in DFT. Band edges are those of the unstrained bulk crystals in HSE06, plus any spin–orbit shift from r²SCAN in VASP, lined up by the atoms' potentials in each slab's middle, and followed to the interface along any field there.", "check_against_measurements": {"summary": "The valence offsets were compared with published measurements on 103 pairs, whatever face was measured, and the conduction offsets on 40, many of them derived from measured gaps. They were 0.91 and 0.93 eV off (root mean square). Half of the valence offsets were within 0.38 eV, but 19 missed by over 1 eV, and the worst by 3.9 eV. Sorted afterwards, those with a face that is said to be made neutral by a partly filled plane, or with a warning of a field, did no better than predicting no change, and those with a gap of over 6 eV were about 1.2 eV off. The work and the dipole are unchecked. About a fifth of the library was added after this comparison: most of its magnets, ordered alloys and semimetals, every crystal of over 24 atoms, and those with Pr, Nd or a noble gas.", "properties": {"valence offset": {"bar": "missed, with a mean error in a change of 0.92 eV, against a bar of 0.35 and 1.76 for predicting no change", "least_change_taken_as_resolved": "0.95 eV"}, "conduction offset": {"bar": "missed, with a mean error in a change of 0.70 eV, against a bar of 0.35 and 1.42 for predicting no change", "least_change_taken_as_resolved": "0.95 eV"}}}, "known_limit": "Our DFT code often warns that a k-mesh, which is shifted off Γ, lacks the crystal's symmetry. For 107 bulk crystals with that warning, the HSE06 gaps were within 0.1 eV of VASP's. Its effect on the slabs is untested.", "warnings": ["Nothing tests how far the two crystals would react in time, or whether this interface could be grown. Other faces, endings or oxygen contents can give very different values."], "caution": "Some of these results are doubtful; see the notes after them.", "substrate": {"formula": "GaAs", "space_group": "F-43m", "lattice_lengths_A": [5.65, 5.65, 5.65], "face": "(110)", "cells_in_the_ending": 1, "outer_planes_before_relaxing": "GaAs, GaAs at 2.0 Å", "on_the_relaxed_bare_face": "each element's outermost atom lies at a depth of 0.0 Å for As and 0.7 Å for Ga", "hse06_gap_eV": 1.31, "r2scan_rvv10_gap_without_spin_orbit_coupling_eV": 1.02, "spin_orbit_coupling_included": true, "bare_ionisation_energy_eV": 5.17, "bare_electron_affinity_eV": 3.86}, "film": {"formula": "Na2HgO2", "space_group": "I4/mmm", "lattice_lengths_A": [3.349, 3.349, 13.312], "face": "(110)", "cells_in_the_ending": 1, "outer_planes_before_relaxing": "Na₂HgO₂, Na₂HgO₂ at 2.4 Å", "on_the_relaxed_bare_face": "each element's outermost atom lies at a depth of 0.0 Å for Hg, 0.0 Å for O and 0.1 Å for Na", "note": "The lattice lengths are the unstrained crystal's, and the bare levels the strained film's.", "hse06_gap_eV": 2.79, "r2scan_rvv10_gap_without_spin_orbit_coupling_eV": 1.97, "spin_orbit_coupling_included": true, "bare_ionisation_energy_eV": 5.7, "bare_electron_affinity_eV": 2.91}, "fit": "3 cells of Na₂HgO₂(110) on 4 of GaAs(110), with [1-1-1] along [1-1-2], in 90.3 Å² and 216 atoms; the film is strained by −2.0% and −2.6% in the plane and +1.6% along its normal", "values": {"valence_offset_eV": -2.78, "conduction_offset_eV": -1.3, "work_of_separation_J_per_m2": 0.62, "shortest_distance_across_A": 1.92, "interface_dipole_eV": -2.25, "alignment": "staggered (type II), with the lower conduction edge in Na₂HgO₂ and the higher valence edge in GaAs"}, "standard_errors": {"valence_offset_eV": 0.2, "conduction_offset_eV": 0.2, "interface_dipole_eV": 0.2}, "definitions": {"valence_offset_eV": "The film's valence edge less the substrate's.", "conduction_offset_eV": "The film's conduction edge less the substrate's.", "work_of_separation_J_per_m2": "The energy to part the interface into two relaxed slabs, with the film still strained.", "shortest_distance_across_A": "The shortest distance between an atom of the substrate and one of the film.", "interface_dipole_eV": "How far joining raises the film's levels against the substrate's, from where a common vacuum level puts them.", "standard_errors": "Rough allowances for tied endings, a field in a slab, charge in r²SCAN's bands or a semimetal's gap on the k-mesh. They aren't statistical, and leave out the method's own error."}, "search": ["the learned potential PET-MAD, with D3's dispersion, relaxed 32 placings, and has a work of separation of 0.70 J/m² for this one", "GaAs ends, before relaxing and in one cell of its face, in GaAs, GaAs at 2.0 Å", "Na₂HgO₂ ends, before relaxing and in one cell of its face, in Na₂HgO₂, Na₂HgO₂ at 2.4 Å"], "other_endings": [], "bonding": "shortest distance across 1.92 Å (O–Ga, the film's atom first); contacts within 1.17 times their covalent radii and 0.7 Å of both atoms' shortest: O–Ga 3.3 per nm² at 1.92–1.94 Å, Na–As 4.4 per nm² at 2.85–3.10 Å", "structure": {"cell_A": [[3.995, 5.65, 0.0], [-11.985, 5.65, 0.0], [0.0, 0.0, 56.0]], "symbols": "Ga As Ga As Ga As Ga As Ga As Ga As Ga As Ga As Ga As Ga As Ga As Ga As Ga As Ga As Ga As Ga As Ga As Ga As Ga As Ga As Ga As Ga As Ga As Ga As Ga As Ga As Ga As Ga As Ga As Ga As Ga As Ga As Ga As Ga As Ga As Ga As Ga As Ga As Ga As Ga As Ga As Ga As Ga As Ga As Ga As Ga As Ga As Ga As Na Na Hg O O Na Na Hg O O Na Na Hg O O Na Na Hg O O Na Na Hg O O Na Na Hg O O Na Na Hg O O Na Na Hg O O Na Na Hg O O Na Na Hg O O Na Na Hg O O Na Na Hg O O Na Na Hg O O Na Na Hg O O Na Na Hg O O Na Na Hg O O Na Na Hg O O Na Na Hg O O Na Na Hg O O Na Na Hg O O Na Na Hg O O Na Na Hg O O Na Na Hg O O Na Na Hg O O", "substrate_atoms": 96, "positions_from_the_learned_potential_A": [[-6.0, 8.07, 7.57], [-8.0, 6.88, 6.9], [-7.99, 5.66, 9.06], [-6.0, 9.9, 9.16], [-5.99, 8.46, 11.15], [-7.99, 7.04, 11.12], [-7.99, 5.65, 13.14], [-5.99, 9.89, 13.14], [-5.99, 8.47, 15.13], [-7.99, 7.06, 15.13], [-7.99, 5.65, 17.13], [-5.99, 9.89, 17.13], [-5.99, 8.47, 19.13], [-7.99, 7.06, 19.13], [-7.99, 5.65, 21.13], [-5.99, 9.89, 21.13], [-5.99, 8.47, 23.12], [-7.99, 7.06, 23.12], [-7.99, 5.67, 25.16], [-5.98, 9.89, 25.1], [-6.0, 8.53, 27.14], [-7.97, 7.08, 27.16], [-7.94, 5.51, 29.07], [-6.05, 9.86, 29.14], [-2.0, 8.07, 7.57], [-4.0, 6.88, 6.9], [-4.0, 5.66, 9.06], [-6.0, 4.25, 9.16], [-2.0, 8.46, 11.15], [-4.0, 7.04, 11.12], [-3.99, 5.65, 13.14], [-5.99, 4.24, 13.14], [-2.0, 8.47, 15.13], [-3.99, 7.06, 15.13], [-3.99, 5.65, 17.13], [-5.99, 4.24, 17.13], [-2.0, 8.47, 19.13], [-3.99, 7.06, 19.13], [-3.99, 5.65, 21.13], [-5.99, 4.24, 21.13], [-2.0, 8.47, 23.12], [-3.99, 7.06, 23.12], [-4.02, 5.66, 25.16], [-6.01, 4.22, 25.12], [-2.06, 8.47, 27.15], [-4.03, 7.03, 27.18], [-4.0, 5.37, 29.05], [-6.02, 3.99, 29.22], [-9.99, 8.07, 7.57], [-0.01, 1.23, 6.9], [-0.0, 0.01, 9.06], [1.99, 4.25, 9.16], [-9.99, 8.46, 11.15], [-0.0, 1.39, 11.12], [-11.98, 5.65, 13.14], [2.0, 4.24, 13.14], [2.0, 2.82, 15.13], [0.0, 1.41, 15.13], [0.0, 0.0, 17.13], [2.0, 4.24, 17.13], [2.0, 2.82, 19.13], [0.0, 1.41, 19.13], [3.99, 5.65, 21.13], [2.0, 4.24, 21.13], [2.0, 2.82, 23.12], [-0.0, 1.41, 23.12], [-7.98, 11.29, 25.13], [2.01, 4.22, 25.11], [-9.97, 8.48, 27.14], [0.01, 1.41, 27.11], [3.92, 5.63, 29.11], [1.97, 4.12, 29.21], [-2.0, 2.42, 7.57], [-0.01, 6.88, 6.9], [-0.0, 5.66, 9.06], [-2.0, 4.25, 9.16], [-2.0, 2.81, 11.15], [-0.0, 7.04, 11.12], [0.0, 5.65, 13.14], [-2.0, 4.24, 13.14], [-2.0, 2.82, 15.13], [-0.0, 7.06, 15.13], [-0.0, 5.65, 17.13], [-2.0, 4.24, 17.13], [-2.0, 2.82, 19.13], [0.0, 7.06, 19.13], [0.0, 5.65, 21.13], [-2.0, 4.24, 21.13], [-2.0, 2.82, 23.12], [-0.0, 7.06, 23.12], [0.01, 5.63, 25.09], [-2.01, 4.24, 25.1], [-1.96, 2.82, 27.1], [-0.01, 7.11, 27.04], [0.01, 5.3, 28.59], [-1.94, 4.06, 29.19], [-3.84, 4.86, 48.96], [-4.03, 1.93, 48.96], [-3.27, 8.1, 49.1], [-5.67, 3.6, 49.02], [-2.2, 3.19, 49.02], [-2.47, 2.99, 46.58], [-5.4, 3.8, 46.58], [-1.93, 6.22, 46.59], [-0.34, 7.39, 46.58], [-3.52, 5.06, 46.58], [-3.79, 4.84, 44.17], [-4.07, 1.96, 44.17], [-3.27, 8.11, 44.18], [-5.7, 3.67, 44.17], [-2.16, 3.12, 44.17], [-2.46, 2.96, 41.77], [-5.4, 3.84, 41.77], [-1.93, 6.23, 41.77], [-0.37, 7.44, 41.77], [-3.49, 5.01, 41.77], [-3.79, 4.84, 39.36], [-4.07, 1.96, 39.36], [-3.27, 8.11, 39.36], [-5.7, 3.67, 39.36], [-2.16, 3.12, 39.36], [-2.46, 2.96, 36.96], [-5.4, 3.84, 36.96], [-1.93, 6.23, 36.96], [-0.37, 7.44, 36.95], [-3.49, 5.01, 36.96], [-3.76, 4.85, 34.66], [-0.12, 7.56, 34.25], [-3.23, 8.13, 34.28], [-5.66, 3.72, 34.12], [-2.19, 3.14, 33.97], [-2.14, 2.48, 31.61], [-4.91, 3.99, 31.94], [-2.03, 6.73, 31.27], [-0.22, 7.29, 31.84], [-3.9, 6.07, 30.81], [-6.5, 8.63, 48.96], [-6.69, 5.7, 48.96], [-9.92, 6.22, 49.1], [-8.33, 7.36, 49.02], [-4.86, 6.96, 49.02], [-5.13, 6.76, 46.58], [-8.06, 7.57, 46.58], [-8.59, 4.34, 46.59], [-7.0, 5.5, 46.58], [-6.19, 8.82, 46.58], [-6.45, 8.61, 44.17], [-6.73, 5.72, 44.17], [-9.92, 6.23, 44.18], [-8.36, 7.44, 44.17], [-4.82, 6.89, 44.17], [-5.12, 6.73, 41.77], [-8.07, 7.61, 41.77], [-8.59, 4.34, 41.77], [-7.03, 5.56, 41.77], [-6.15, 8.77, 41.77], [-6.45, 8.61, 39.36], [-6.73, 5.72, 39.36], [-9.92, 6.23, 39.36], [-8.36, 7.44, 39.36], [-4.82, 6.89, 39.36], [-5.12, 6.73, 36.96], [-8.07, 7.61, 36.96], [-8.59, 4.34, 36.96], [-7.03, 5.56, 36.95], [-6.15, 8.77, 36.96], [-6.37, 8.65, 34.66], [-6.64, 5.72, 34.65], [-9.94, 6.24, 34.5], [-8.27, 7.32, 34.57], [-4.73, 6.89, 34.6], [-5.67, 7.41, 30.87], [-7.98, 7.77, 32.39], [-8.81, 4.71, 31.79], [-7.76, 6.2, 30.84], [-6.05, 8.97, 32.48], [-1.18, 1.1, 48.96], [2.63, 3.81, 48.96], [-0.6, 4.34, 49.1], [0.99, 5.48, 49.02], [-7.52, 10.73, 49.02], [-7.79, 10.52, 46.58], [1.26, 5.69, 46.58], [0.73, 2.45, 46.59], [2.32, 3.62, 46.58], [-0.86, 1.29, 46.58], [-1.13, 1.08, 44.17], [2.59, 3.84, 44.17], [-0.6, 4.34, 44.18], [0.96, 5.56, 44.17], [-7.48, 10.66, 44.17], [-7.78, 10.49, 41.77], [1.26, 5.72, 41.77], [0.73, 2.46, 41.77], [2.29, 3.67, 41.77], [-0.83, 1.24, 41.77], [-1.13, 1.08, 39.36], [2.59, 3.84, 39.36], [-0.6, 4.34, 39.36], [0.96, 5.56, 39.36], [-7.48, 10.66, 39.36], [-7.78, 10.49, 36.96], [1.26, 5.72, 36.96], [0.73, 2.46, 36.96], [2.29, 3.67, 36.95], [-0.83, 1.24, 36.96], [-1.22, 1.12, 34.7], [2.56, 3.78, 34.63], [-0.62, 4.32, 34.27], [0.93, 5.52, 34.47], [-7.62, 10.82, 34.48], [-7.87, 10.42, 32.21], [1.09, 5.4, 32.02], [1.05, 2.22, 31.43], [2.22, 3.49, 32.39], [-0.34, 0.87, 30.78]], "relaxed_positions_A": [[-6.0, 8.07, 7.57], [-8.0, 6.88, 6.9], [-7.99, 5.66, 9.06], [-6.0, 9.9, 9.16], [-5.99, 8.46, 11.15], [-7.99, 7.04, 11.12], [-7.99, 5.65, 13.14], [-5.99, 9.89, 13.14], [-5.99, 8.47, 15.13], [-7.99, 7.06, 15.13], [-7.99, 5.65, 17.13], [-5.99, 9.89, 17.13], [-5.99, 8.47, 19.13], [-7.99, 7.06, 19.13], [-7.99, 5.65, 21.13], [-5.99, 9.89, 21.13], [-5.99, 8.47, 23.12], [-7.99, 7.06, 23.12], [-7.99, 5.67, 25.14], [-5.98, 9.89, 25.11], [-6.01, 8.53, 27.14], [-7.98, 7.08, 27.16], [-7.96, 5.52, 29.05], [-6.07, 9.89, 29.15], [-2.0, 8.07, 7.57], [-4.0, 6.88, 6.9], [-4.0, 5.66, 9.06], [-6.0, 4.25, 9.16], [-2.0, 8.46, 11.15], [-4.0, 7.04, 11.12], [-3.99, 5.65, 13.14], [-5.99, 4.24, 13.14], [-2.0, 8.47, 15.13], [-3.99, 7.06, 15.13], [-3.99, 5.65, 17.13], [-5.99, 4.24, 17.13], [-2.0, 8.47, 19.13], [-3.99, 7.06, 19.13], [-3.99, 5.65, 21.13], [-5.99, 4.24, 21.13], [-2.0, 8.47, 23.12], [-3.99, 7.06, 23.12], [-4.03, 5.67, 25.15], [-6.01, 4.22, 25.13], [-2.07, 8.46, 27.14], [-4.05, 7.03, 27.2], [-4.01, 5.38, 29.06], [-6.05, 4.0, 29.23], [-9.99, 8.07, 7.57], [-0.01, 1.23, 6.9], [-0.0, 0.01, 9.06], [1.99, 4.25, 9.16], [-9.99, 8.46, 11.15], [-0.0, 1.39, 11.12], [-11.98, 5.65, 13.14], [2.0, 4.24, 13.14], [2.0, 2.82, 15.13], [0.0, 1.41, 15.13], [0.0, 0.0, 17.13], [2.0, 4.24, 17.13], [2.0, 2.82, 19.13], [0.0, 1.41, 19.13], [3.99, 5.65, 21.13], [2.0, 4.24, 21.13], [2.0, 2.82, 23.12], [0.0, 1.41, 23.12], [-7.98, 11.28, 25.12], [2.0, 4.23, 25.12], [-9.99, 8.47, 27.12], [-0.0, 1.4, 27.11], [3.89, 5.64, 29.1], [1.95, 4.12, 29.2], [-2.0, 2.42, 7.57], [-0.01, 6.88, 6.9], [-0.0, 5.66, 9.06], [-2.0, 4.25, 9.16], [-2.0, 2.81, 11.15], [-0.0, 7.04, 11.12], [0.0, 5.65, 13.14], [-2.0, 4.24, 13.14], [-2.0, 2.82, 15.13], [0.0, 7.06, 15.13], [0.0, 5.65, 17.13], [-2.0, 4.24, 17.13], [-2.0, 2.82, 19.13], [0.0, 7.06, 19.13], [0.0, 5.65, 21.13], [-2.0, 4.24, 21.13], [-2.0, 2.82, 23.12], [0.0, 7.06, 23.12], [0.0, 5.63, 25.08], [-2.02, 4.25, 25.11], [-1.96, 2.82, 27.09], [-0.02, 7.12, 27.04], [-0.01, 5.31, 28.57], [-1.95, 4.08, 29.19], [-3.8, 4.87, 48.94], [-3.99, 1.94, 48.94], [-3.23, 8.11, 49.08], [-5.63, 3.6, 49.01], [-2.16, 3.2, 49.01], [-2.43, 3.0, 46.57], [-5.36, 3.81, 46.57], [-1.89, 6.23, 46.57], [-0.3, 7.4, 46.56], [-3.49, 5.07, 46.56], [-3.75, 4.85, 44.16], [-4.03, 1.96, 44.16], [-3.23, 8.12, 44.16], [-5.66, 3.68, 44.16], [-2.12, 3.13, 44.16], [-2.42, 2.97, 41.75], [-5.36, 3.85, 41.75], [-1.89, 6.23, 41.76], [-0.34, 7.45, 41.75], [-3.45, 5.02, 41.75], [-3.75, 4.85, 39.35], [-4.03, 1.96, 39.35], [-3.23, 8.12, 39.35], [-5.66, 3.68, 39.35], [-2.12, 3.13, 39.35], [-2.42, 2.97, 36.94], [-5.36, 3.85, 36.94], [-1.89, 6.23, 36.94], [-0.34, 7.45, 36.94], [-3.45, 5.02, 36.94], [-3.71, 4.87, 34.59], [-0.08, 7.57, 34.21], [-3.19, 8.16, 34.29], [-5.63, 3.74, 34.13], [-2.13, 3.15, 33.98], [-2.15, 2.45, 31.52], [-4.9, 3.97, 31.87], [-2.05, 6.71, 31.31], [-0.23, 7.26, 31.9], [-3.92, 6.05, 30.86], [-6.47, 8.64, 48.94], [-6.65, 5.7, 48.94], [-9.89, 6.23, 49.08], [-8.29, 7.37, 49.01], [-4.82, 6.97, 49.01], [-5.09, 6.76, 46.57], [-8.02, 7.58, 46.57], [-8.55, 4.35, 46.57], [-6.96, 5.51, 46.56], [-6.15, 8.83, 46.56], [-6.41, 8.62, 44.16], [-6.7, 5.73, 44.16], [-9.88, 6.23, 44.16], [-8.33, 7.45, 44.16], [-4.78, 6.9, 44.16], [-5.08, 6.73, 41.75], [-8.03, 7.61, 41.75], [-8.55, 4.35, 41.76], [-6.99, 5.57, 41.75], [-6.11, 8.78, 41.75], [-6.41, 8.62, 39.35], [-6.7, 5.73, 39.35], [-9.88, 6.23, 39.35], [-8.33, 7.45, 39.35], [-4.78, 6.9, 39.35], [-5.08, 6.73, 36.94], [-8.03, 7.61, 36.94], [-8.55, 4.35, 36.94], [-6.99, 5.57, 36.94], [-6.11, 8.78, 36.94], [-6.34, 8.66, 34.65], [-6.59, 5.75, 34.58], [-9.91, 6.24, 34.48], [-8.24, 7.31, 34.59], [-4.66, 6.91, 34.67], [-5.69, 7.42, 30.79], [-7.98, 7.77, 32.37], [-8.79, 4.69, 31.78], [-7.79, 6.22, 30.85], [-5.99, 8.94, 32.51], [-1.14, 1.11, 48.94], [2.67, 3.82, 48.94], [-0.56, 4.35, 49.08], [1.03, 5.49, 49.01], [-7.49, 10.74, 49.01], [-7.75, 10.53, 46.57], [1.3, 5.7, 46.57], [0.77, 2.46, 46.57], [2.36, 3.63, 46.56], [-0.82, 1.3, 46.56], [-1.09, 1.08, 44.16], [2.63, 3.85, 44.16], [-0.56, 4.35, 44.16], [1.0, 5.57, 44.16], [-7.45, 10.67, 44.16], [-7.75, 10.5, 41.75], [1.29, 5.73, 41.75], [0.77, 2.47, 41.76], [2.33, 3.68, 41.75], [-0.79, 1.25, 41.75], [-1.09, 1.08, 39.35], [2.63, 3.85, 39.35], [-0.56, 4.35, 39.35], [1.0, 5.57, 39.35], [-7.45, 10.67, 39.35], [-7.75, 10.5, 36.94], [1.29, 5.73, 36.94], [0.77, 2.47, 36.94], [2.33, 3.68, 36.94], [-0.79, 1.25, 36.94], [-1.18, 1.13, 34.63], [2.59, 3.79, 34.62], [-0.57, 4.34, 34.25], [0.96, 5.53, 34.53], [-7.58, 10.83, 34.48], [-7.84, 10.4, 32.15], [1.1, 5.37, 31.91], [1.02, 2.22, 31.42], [2.19, 3.46, 32.46], [-0.39, 0.87, 30.79]], "largest_force_eV_per_A": 0.015}, "notes_on_the_results": {"warnings": ["In r²SCAN's narrower gaps the two crystals' bands overlap, so charge that passes between them may make the offsets too small.", "The joined cell has rearranged, moving an atom of O in Na₂HgO₂ by 1.7 Å, and another search could end elsewhere."]}, "run_times": ["structure search with the learned potential PET-MAD and D3 (216 atoms): 293 s on 16 vCPUs (Intel Xeon).", "r²SCAN+rVV10 potentials and edges of a bulk crystal in our DFT code, 2 runs (2 to 5 atoms): 4 to 9 s each on 16 vCPUs (AMD EPYC, Intel Xeon).", "HSE06 band edges of a bulk crystal in our DFT code, 2 runs (2 to 5 atoms): 7 to 11 s each on 16 vCPUs (AMD EPYC, Intel Xeon).", "r²SCAN+rVV10 relaxation of a slab in our DFT code, 3 runs (96 to 216 atoms): 106 to 1,504 s each on 16 vCPUs (AMD EPYC).", "r²SCAN+rVV10 single point of a slab in our DFT code, 3 runs (96 to 216 atoms): 91 to 551 s each on 16 vCPUs (AMD EPYC)."]}